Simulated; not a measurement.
{"property": "segregation of a dopant, solute or vacancy to a planar fault", "host": "TaSi2", "host_structure": "C40", "fault": "stacking fault on (0 0 0 1), with a shift of 1/6[2 -1 -1 0]", "guest": "Co on a site of Ta", "series": ["Guests on sites of Ta at the stacking fault on (0 0 0 1), with a shift of 1/6[2 -1 -1 0] in C40 TaSi2"], "definition": "A segregation energy is that of the cell with the guest at a site, less that with it at the reference, 12.1 Å from the fault's middle. A negative one means that the fault binds the guest.", "method": "r²SCAN, with plane waves and PAW, in a fixed periodic cell of 144 sites, in which the faults lie 26 Å apart and the guest 9.6 Å from its images. The learned potential PET-MAD, which knows no charge, relaxed 15 starts, with the guest or its neighbours pushed off each site. r²SCAN relaxed every atom, from each ideal site and from a form off it, keeping each start's symmetry. The plane waves faded out smoothly about a cutoff of 510 eV, with Gaussian smearing of 0.2 eV, and energies are taken to zero width. It was relaxed on 3×3×1 k-points, and its energy is on 8×8×2. The DFT code's search for lower electronic states ran on each final structure, on the coarser mesh, and included magnetic ones. PBEsol and RPBE repeated the main sites as single points on r²SCAN's structures, at 390 and 390 eV. The structures were scaled by 0.998 for PBEsol and 1.011 for RPBE, which brings the pure host to that functional's own volume. There is no spin–orbit coupling, and no vibration or temperature. Neighbours are listed out to 3.11 Å, or to 1.22 times the nearest one's distance if that is more.", "known_errors": "These segregation energies haven't been checked against measurements. Wider or longer cells, or denser k-meshes, moved the energies of ten substitutional solutes in nonmagnetic elemental metals by 0.005 eV (5%) on average, and at most by 0.02. Larger cells weren't tried in compounds. A search with three times the starts and no symmetry changed one of 13 cases drawn at random, none of them an interstitial, by over 0.01 eV. That was Ni in TiN, by 0.06, which can leave its site in several directions. A metal's expansion is an estimate, corrected by the finer mesh's stress and a guessed stiffness, and can differ by 0.05 Å from its relaxed structure's.", "doubts": ["Some of these results are doubtful; see the notes after them."], "segregation_energy_on_the_site_nearest_the_fault's_middle_eV": {"r2SCAN": 0.42, "PBEsol": 0.477, "RPBE": 0.454}, "agreement": "The methods agree on the sign. They span 0.057, or 13% of their mean size.", "lowest_site_near_the_fault": {"height_ang": -1.16, "segregation_energy_eV": {"r2SCAN": -0.144, "PBEsol": -0.197, "RPBE": -0.169}}, "sites": [{"height_ang": 1.11, "segregation_energy_eV": {"r2SCAN": 0.42, "PBEsol": 0.477, "RPBE": 0.454}, "r2SCAN": {"without_the_guest": {"neighbours_ang": "4 Si at 2.636, 4 Si at 2.745, 2 Si at 2.783", "bader_charge_e": 0.92}, "neighbours_ang": "1 Si at 2.504, 1 Si at 2.544, 1 Si at 2.555, 1 Si at 2.600, 1 Si at 2.613, 1 Si at 2.690, 1 Si at 2.696, 1 Si at 2.798, 1 Si at 2.892, 1 Si at 2.925", "move_off_the_site_ang": 0.14, "bader_charge_e": 0.04, "moment_muB": 1.3, "segregation_on_the_coarser_mesh_eV": 0.402}}, {"height_ang": -1.16, "segregation_energy_eV": {"r2SCAN": -0.144, "PBEsol": -0.197, "RPBE": -0.169}, "r2SCAN": {"without_the_guest": {"neighbours_ang": "2 Si at 2.582, 2 Si at 2.677, 2 Si at 2.698, 2 Si at 2.718, 2 Si at 2.861", "bader_charge_e": 0.93}, "neighbours_ang": "2 Si at 2.447, 2 Si at 2.643, 1 Si at 2.681, 1 Si at 2.687, 2 Si at 2.710, 1 Si at 2.885, 1 Si at 2.893", "move_off_the_site_ang": 0.05, "bader_charge_e": -0.1, "segregation_on_the_coarser_mesh_eV": -0.166}}, {"height_ang": -3.3, "segregation_energy_eV": {"r2SCAN": 0.008}, "r2SCAN": {"without_the_guest": {"neighbours_ang": "2 Si at 2.615, 2 Si at 2.623, 4 Si at 2.713, 2 Si at 2.849", "bader_charge_e": 0.95}, "neighbours_ang": "2 Si at 2.516, 1 Si at 2.541, 1 Si at 2.546, 3 Si at 2.683, 1 Si at 2.692, 1 Si at 2.862, 1 Si at 2.879", "move_off_the_site_ang": 0.02, "bader_charge_e": -0.05, "moment_muB": 0.56, "segregation_on_the_coarser_mesh_eV": -0.022}}, {"height_ang": -12.06, "segregation_energy_eV": {"r2SCAN": -0.009}, "r2SCAN": {"without_the_guest": {"neighbours_ang": "4 Si at 2.604, 4 Si at 2.724, 2 Si at 2.825", "bader_charge_e": 0.94}, "neighbours_ang": "4 Si at 2.527, 3 Si at 2.684, 1 Si at 2.690, 1 Si at 2.841, 1 Si at 2.854", "move_off_the_site_ang": 0.01, "bader_charge_e": 0.03, "moment_muB": 1.09, "segregation_on_the_coarser_mesh_eV": -0.035}}, {"height_ang": 12.11, "role": "the reference", "stands_at_eV": 0.0, "r2SCAN": {"without_the_guest": {"neighbours_ang": "4 Si at 2.604, 4 Si at 2.724, 2 Si at 2.825", "bader_charge_e": 0.94}, "neighbours_ang": "2 Si at 2.526, 2 Si at 2.532, 2 Si at 2.683, 2 Si at 2.688, 2 Si at 2.846", "move_off_the_site_ang": 0.01, "bader_charge_e": 0.03, "moment_muB": 1.09}}], "change_in_the_fault's_energy_for_each_percent_of_those_sites_mJ_per_m2": {"about": "It's an estimate for dilute guests spread at random, with no segregation. One part sums the energies on the 3 atomic planes of Ta nearest the fault, and is uncertain by about 0.2, from the reference alone. The other is from the fault's own stress, as each per cent changes the lattice by −0.045%, taken as alike along all axes.", "r2SCAN": -0.1, "its_parts": {"from_the_sites": 2.3, "from_the_lattice": -2.4}}, "relaxation_volume_at_the_reference_from_the_cell's_pressure_r2SCAN_ang3": -5.9, "clean_fault_r2SCAN": {"energy_mJ_per_m2": 368, "expansion_along_the_normal_ang": 0.12, "volume_for_each_site_ang3": 14.46}, "perfect_crystal_r2SCAN": {"space_group": "P6_222 (180)", "unstrained_cell_to_which_the_indices_refer": {"a_ang": 4.776, "b_ang": 4.776, "c_ang": 6.558, "alpha": 90.0, "beta": 90.0, "gamma": 120.0}, "bulk_modulus_at_fixed_shape_and_sites_GPa": 196}, "structures_r2SCAN": {"about": "The atoms are those nearest the guest, in Å from it, with z along the fault's normal.", "cell_ang": [[9.552, 0.0, 0.0], [-4.776, 8.273, 0.0], [-1.194, 2.068, 26.35]], "at_a_height_of_1.11_ang": ["Co 0.000 0.000 0.000", "Si 1.021 -0.795 2.144", "Si -1.227 0.627 2.139", "Si 1.010 -0.808 -2.203", "Si -1.227 0.629 -2.204", "Si 2.278 1.280 -0.026", "Si -0.099 2.688 -0.027", "Si 2.270 -1.455 -0.027", "Si -2.480 1.295 -0.028", "Si -0.120 -2.890 -0.028", "Si -2.524 -1.478 -0.027", "Ta 1.093 1.994 2.241", "Ta 1.092 1.987 -2.315", "Ta -1.301 -2.153 2.232", "Ta -1.314 -2.161 -2.311", "Si -1.308 3.226 -2.255", "Si -1.321 3.277 2.190", "Si 3.495 0.681 2.194", "Si 3.476 0.704 -2.261", "Si 1.091 -3.398 -2.255", "Si 1.110 -3.439 2.189", "Si -3.707 -0.843 2.197", "Si -3.696 -0.877 -2.264", "Si -0.179 1.323 4.384", "Si -0.115 1.199 -4.462", "Si -0.035 -1.488 4.385", "Ta 2.277 4.043 -0.048", "Ta 3.464 -2.132 2.232", "Ta 3.455 -2.129 -2.305", "Si -0.108 -1.371 -4.462"], "at_the_reference": ["Co 0.000 0.000 0.000", "Si -1.133 -0.690 -2.147", "Si 1.140 0.690 -2.147", "Si 0.030 1.328 2.156", "Si -0.026 -1.327 2.156", "Si -2.295 -1.387 0.019", "Si -0.051 -2.684 -0.008", "Si 0.057 2.686 -0.008", "Si 2.301 1.389 0.019", "Si -2.462 1.423 0.005", "Si 2.468 -1.422 0.005", "Ta -1.196 2.078 -2.185", "Ta 1.203 -2.079 -2.185", "Ta -2.397 0.000 2.197", "Ta 2.401 0.000 2.197", "Si -1.185 -3.378 -2.184", "Si 1.192 3.378 -2.184", "Si -2.329 -2.718 2.194", "Si 2.334 2.718 2.194", "Si -3.572 0.758 -2.179", "Si 3.578 -0.756 -2.179", "Si -2.440 2.717 2.189", "Si 2.445 -2.717 2.188", "Si 0.062 1.414 -4.369", "Si -0.054 -1.415 -4.370", "Si -1.190 -0.758 4.376", "Si 1.195 0.759 4.375", "Ta -3.553 -2.045 -2.162", "Ta 3.560 2.046 -2.161", "Ta -0.004 4.103 2.174"]}, "notes_on_the_results": {"doubts": ["The guest's moment differs by over 1 μB between sites, so their energies are of unlike magnetic states.", "In PBEsol the largest moments at the main sites are 0, 0 and 0 μB, unlike r²SCAN's, so its energies are of another magnetic state.", "In RPBE the largest moments at the main sites are 0, 0.62 and 0 μB, unlike r²SCAN's, so its energies are of another magnetic state."]}, "run_times": ["r²SCAN relaxation of the perfect crystal, in the DFT code (9 atoms): 55 s on 8 vCPUs (AMD EPYC).", "a search of a boundary's structures on the learned potential PET-MAD (36 atoms): 29 s on 16 vCPUs (AMD EPYC).", "r²SCAN relaxation of a fault, with single points of it and of the perfect crystal, in the DFT code (36 atoms): 494 s on 16 vCPUs (AMD EPYC).", "a search of a guest's sites and forms on the learned potential PET-MAD (144 atoms): 66 s on 16 vCPUs (Intel Xeon).", "r²SCAN runs of the wide cell without a guest, in the DFT code (144 atoms): 312 s on 32 vCPUs (AMD EPYC 9755).", "r²SCAN runs of the wide cell without a guest, in the DFT code (144 atoms): 1,024 s on 16 vCPUs (Intel Xeon).", "r²SCAN relaxation and single point of a guest at one site, in the DFT code, 10 runs (144 atoms): 87 to 153 s each on one H100.", "PBEsol search for the perfect crystal's volume, in the DFT code (9 atoms): 19 s on 8 vCPUs (AMD EPYC).", "PBEsol single points on r²SCAN's structures, in the DFT code, 2 runs (144 atoms): 43 to 61 s each on one H100.", "PBEsol single points on r²SCAN's structures, in the DFT code (144 atoms): 763 s on 16 vCPUs (AMD EPYC).", "RPBE search for the perfect crystal's volume, in the DFT code (9 atoms): 19 s on 8 vCPUs (AMD EPYC).", "RPBE single points on r²SCAN's structures, in the DFT code, 2 runs (144 atoms): 49 to 60 s each on one H100.", "RPBE single points on r²SCAN's structures, in the DFT code (144 atoms): 1,770 s on 16 vCPUs (Intel Xeon)."]}